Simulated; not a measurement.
{"property": "nucleation of a metal on a surface: a small cluster, flat against heaped", "metal": "Mo", "atoms": 3, "substrate": "α-cristobalite SiO₂(101) with 4.9 NH₂ per nm²", "series": ["Mo clusters on α-cristobalite SiO₂(101) with 4.9 NH₂ per nm², by the number of atoms", "Clusters of 3 atoms on α-cristobalite SiO₂(101) with 4.9 NH₂ per nm², by the metal", "Clusters of 3 Mo atoms, by the substrate"], "slab": "The slab was cut from the bulk crystal, with two sheets of tetrahedra. Its lowest layers are held at the bulk's places, and their cut bonds are capped with H. Its top was annealed with the learned potential PET-MAD-S 1.6, and r²SCAN+rVV10 then chose among several forms. Its cell has 120 atoms. Its top sheet keeps the crystal's tilts. So a structure in which the slab's atoms have moved far can count some of that gain as binding.", "method": "Plane-wave PAW DFT, with a dipole correction, a 2×2 k-mesh and 0.03 eV of Gaussian smearing, from which the energies are extrapolated to none. r²SCAN+rVV10 (cutoff 570 eV) chose the structures. PBEsol (510 eV) and rev-vdW-DF2 (510 eV) relaxed those again wherever they give a value, with no wider search. All are on r²SCAN+rVV10's lattice. In the DFT code each final energy had a search for lower electronic states with collinear spins, which doesn't try every magnetic order. There is no spin–orbit, zero-point or thermal term, and no vibrations were calculated. The free atom is in each method's lowest state, which needn't be the real atom's.", "search": "The learned potentials PET-MAD-S v1.6.0 and PET-OMat-S v1.0.0 (with D3) and a third one relaxed 390 random, grown and altered starts, and any that split or came within 4.3 Å of its periodic image was dropped. r²SCAN+rVV10 at 450 eV on a 1×1 k-mesh shifted off Γ began to relax 19 of their low structures, and went on with 8, of which 4 had the full settings. A potential also chose some of the relaxations' steps, but every structure here ends on DFT's own forces (at most 0.06 eV/Å, or 0.08 in the other relaxed methods).", "definitions": "A cluster is heaped if an atom sits on top of others, or stands over 1.2 Å above one and clearly further from the slab, so an upright one counts. Any other is called flat, and can be tilted, puckered or even three-dimensional. Either may be a saddle. One under which a bond of the slab has parted counts apart, as reacted. Reactions, alloying and defects weren't searched for. But for their difference, the energies are of the lower of flat and heaped, and a positive binding is a gain.", "known_errors": "This method missed our own marks against measurements. In r²SCAN+rVV10, dimers' binding on metals had a median error of 47% (0.09 eV; always guessing the measured median gives 34%), too strong in 6 of 14, with the right sign in 10 of 11 changes over 0.1 eV. Lone atoms' binding, nearly all on metals, had a median error of 26% (0.53 eV; always guessing the measured median gives 15%), too strong in 21 of 26, with the right sign in 48 of 62 changes over 0.1 eV. Whether the flat cluster of six is the lower gave the observed wetting in 50 of 59 pairs, and wrongly said 'wets' in 9 and 'does not wet' in 0, while guessing that metals alone are wetted gets 50. No nitride, silica or passivated face was among these. A search of twice the effort from another seed, on 25 random pairs of this sort, ended over 0.1 eV lower for 8 of 129 structures and as much higher for 1 (by at most 1.2 eV, or 11% of that one's binding against free atoms). It found 6 forms that the first hadn't, and missed 3. With a denser mesh (and a metal one layer thicker) or a wider sheet, the binding per atom of 12 clusters of four against free atoms moved by at most 0.09 eV (2%). Heaped less flat moved by at most 0.11 eV (10% of its mean size), but for one case whose new search missed the lowest heap, by 2.0 eV.", "doubts": ["Some of these results are doubtful; see the notes after them."], "energies_eV": {"heaped less flat, for the whole cluster (positive if flat is lower)": {"r²SCAN+rVV10": -0.31, "PBEsol": -0.46, "rev-vdW-DF2": -0.35}, "binding per atom, against lone adatoms": {"r²SCAN+rVV10": 1.6, "PBEsol": 2.82, "rev-vdW-DF2": 2.52}, "binding of the last atom, against a lone adatom": {"r²SCAN+rVV10": 1.95, "PBEsol": 3.28, "rev-vdW-DF2": 2.88}, "energy per atom over the bulk metal": {"r²SCAN+rVV10": 3.86, "PBEsol": 3.89, "rev-vdW-DF2": 3.73}, "binding per atom, against free atoms": {"r²SCAN+rVV10": 2.13, "PBEsol": 3.23, "rev-vdW-DF2": 3.02}}, "agreement_on_the_sign": {"heaped less flat, for the whole cluster (positive if flat is lower)": "all 3 methods agree", "binding per atom, against lone adatoms": "all 3 methods agree"}, "reacted_over_the_lowest_intact_in_r²SCAN+rVV10_eV": -1.38, "structures_in_r²SCAN+rVV10": {"surface_cell_ang": [[12.86, 0.0], [-2.05, 12.69]], "flat": {"shape": "planar", "raised_atoms": 0, "distances_between_neighbours_ang": [2.2, 2.2, 2.22], "each_atom's_nearest_in_the_slab_ang": ["N 2.43, H 2.74", "O 2.43, N 2.62", "N 2.39"], "heights_over_the_clean_slab's_highest_atom_but_H_ang": [1.28, 0.85, 1.34], "largest_move_of_a_slab_atom_but_H_ang": 0.36, "bader_charge_e": 0.11, "atoms'_Hirshfeld_moments_muB": [0.5, 0.6, 0.5], "moment_of_the_cell_muB": 2.0, "highest_filled_and_lowest_empty_level_on_the_mesh_from_the_vacuum_eV": [-3.01, -2.16], "binding_within_the_cluster_lifted_off_and_frozen_eV": 3.89, "binding_of_that_frozen_cluster_to_the_slab_eV": 2.18, "distance_to_its_periodic_image_ang": 10.8, "atoms_from_its_middle_ang": ["Mo 1.23 -0.30 0.12", "Mo -0.85 -0.90 -0.30", "Mo -0.37 1.21 0.18"], "nearest_slab_atoms_ang": ["N -0.71 2.84 -1.52", "N 3.03 -0.27 -1.50", "O -1.07 -1.38 -2.68", "N -2.44 -2.86 -1.02", "H 3.20 0.74 -1.47", "H -1.61 3.23 -1.23", "H 3.79 -0.71 -0.99", "H -1.81 -3.59 -0.70", "H -0.03 3.59 -1.39", "H 2.19 2.61 -0.75", "Si -2.36 -2.39 -2.68", "H -3.36 -2.98 -0.63"]}, "heaped": {"shape": "planar", "raised_atoms": 1, "distances_between_neighbours_ang": [2.15, 2.2, 2.34], "each_atom's_nearest_in_the_slab_ang": ["N 2.28, N 2.30, H 2.60", "N 2.30", "H 3.58"], "heights_over_the_clean_slab's_highest_atom_but_H_ang": [0.71, 1.14, 2.68], "largest_move_of_a_slab_atom_but_H_ang": 0.51, "bader_charge_e": 0.02, "atoms'_Hirshfeld_moments_muB": [0.3, 1.4, 0.1], "moment_of_the_cell_muB": 2.0, "highest_filled_and_lowest_empty_level_on_the_mesh_from_the_vacuum_eV": [-2.74, -2.07], "binding_within_the_cluster_lifted_off_and_frozen_eV": 4.07, "binding_of_that_frozen_cluster_to_the_slab_eV": 2.32, "distance_to_its_periodic_image_ang": 10.6, "atoms_from_its_middle_ang": ["Mo 0.12 -1.02 -0.80", "Mo 0.11 1.27 -0.37", "Mo -0.24 -0.25 1.17"], "nearest_slab_atoms_ang": ["N 2.26 -1.39 -1.50", "N -1.80 -1.77 -1.80", "N -1.67 2.38 -1.31", "H 2.73 -0.96 -0.70", "H -2.39 -0.96 -1.62", "H -2.10 -2.50 -1.16", "H -2.48 1.78 -1.16", "H -1.83 3.21 -0.74", "H 2.46 -2.40 -1.55", "O 1.11 0.34 -3.45", "Si 2.39 -0.55 -3.01", "Si -1.40 2.79 -2.98"]}, "reacted": {"shape": "planar", "distances_between_neighbours_ang": [2.17, 2.23, 2.38], "each_atom's_nearest_in_the_slab_ang": ["H 1.82, N 2.42, O 2.54", "O 2.45, N 2.53", "H 2.02, N 2.15"], "heights_over_the_clean_slab's_highest_atom_but_H_ang": [0.83, 0.44, 1.15], "slab_bonds_parted": {"H–N": 1}, "largest_move_of_a_slab_atom_but_H_ang": 0.53, "bader_charge_e": 1.19, "atoms'_Hirshfeld_moments_muB": [0.7, -0.7, 0.0], "moment_of_the_cell_muB": 0.0, "highest_filled_and_lowest_empty_level_on_the_mesh_from_the_vacuum_eV": [-3.3, -2.15], "distance_to_its_periodic_image_ang": 10.7, "atoms_from_its_middle_ang": ["Mo 0.76 -1.12 0.02", "Mo -1.27 0.05 -0.36", "Mo 0.51 1.07 0.34"], "nearest_slab_atoms_ang": ["H 2.12 -0.10 0.67", "N 1.48 2.24 -1.17", "N -0.30 -3.20 -0.63", "O -2.34 0.99 -2.35", "N -3.77 -0.21 -0.61", "O 1.34 -2.04 -2.28", "H 1.08 3.18 -1.14", "H 0.24 -3.95 -0.20", "H -1.27 -3.27 -0.35", "H -4.22 0.47 -0.01", "Si -0.04 -2.91 -2.32", "H -4.13 -1.13 -0.36", "Si -3.76 0.19 -2.30", "O -1.33 -2.08 -2.82", "Si 1.50 1.67 -2.74"]}}, "lone_adatom": {"binding_against_the_free_atom_eV": {"r²SCAN+rVV10": 0.53, "PBEsol": 0.41, "rev-vdW-DF2": 0.5}, "in_r²SCAN+rVV10": {"each_atom's_nearest_in_the_slab_ang": ["N 2.59"], "heights_over_the_clean_slab's_highest_atom_but_H_ang": [1.16], "largest_move_of_a_slab_atom_but_H_ang": 0.36, "bader_charge_e": 0.05, "atoms'_Hirshfeld_moments_muB": [5.6], "moment_of_the_cell_muB": 6.0, "highest_filled_and_lowest_empty_level_on_the_mesh_from_the_vacuum_eV": [-3.2, -1.22]}}, "free_atom's_unpaired_electrons": {"r²SCAN+rVV10": 6.0, "PBEsol": 6.0, "rev-vdW-DF2": 6.0, "HSE06+D3(BJ)": 6.0}, "bulk_metal_cohesive_energy_eV": {"r²SCAN+rVV10": 5.99, "PBEsol": 7.12, "rev-vdW-DF2": 6.76}, "clean_slab_in_r²SCAN+rVV10": {"band_edges_from_the_vacuum_on_a_2x2_mesh_through_Gamma_eV": [-5.94, -0.5]}, "other_runs": "Those of the lone adatom, the clean slab and the other references are in this pair's record of two atoms, and each smaller cluster's in its own.", "notes_on_the_results": {"doubts": ["Under the heaped cluster of 2, a slab atom over 4.5 Å away moved by 1.1 Å, so its energy may include a change of the surface itself.", "Under the flat cluster, a slab atom over 4.5 Å away moved by 0.9 Å, so its energy may include a change of the surface itself.", "Under the heaped cluster, a slab atom over 4.5 Å away moved by 1.4 Å, so its energy may include a change of the surface itself.", "With 3 Mo a reacted structure lies lower in r²SCAN+rVV10, so the intact ones that the energies use are only metastable.", "The program questioned the state or energy of the lone adatom in HSE06+D3(BJ) (dispersion_reference_change), the heaped cluster in r²SCAN+rVV10 (reoriented_spins) and the heaped cluster in PBEsol (reoriented_spins)."]}, "run_times": ["relaxations with a learned potential, and not DFT, 4 runs (123 atoms): 1 to 21 s each on one shared H100.", "search for a cluster's structures on the learned potential PET-MAD-S v1.6.0 (123 atoms): 1,005 s on 8 vCPUs (Intel Xeon).", "search for a cluster's structures on the learned potential PET-OMat-S v1.0.0 (123 atoms): 1,188 s on 8 vCPUs (AMD EPYC).", "r²SCAN+rVV10 points of a first look at a cluster, in the DFT code, 10 runs (123 atoms): 493 to 1,388 s each on 8 vCPUs (AMD EPYC 9755, Intel Xeon).", "r²SCAN+rVV10 points of a first look at a cluster (first steps chosen on PET-OMat-S v1.0.0, corrected to them), in the DFT code, 6 runs (123 atoms): 420 to 1,018 s each on 8 vCPUs (AMD EPYC 9755, Intel Xeon).", "r²SCAN+rVV10 points of a first look at a cluster (first steps chosen on PET-MAD-S v1.6.0, corrected to them), in the DFT code, 3 runs (123 atoms): 525 to 916 s each on 8 vCPUs (AMD EPYC 9755, Intel Xeon).", "r²SCAN+rVV10 points that relax a cluster, in the DFT code, 6 runs (123 atoms): 499 to 738 s each on 8 vCPUs (AMD EPYC, Intel Xeon).", "r²SCAN+rVV10 points that relax a cluster (first steps chosen on PET-MAD-S v1.6.0, corrected to them), in the DFT code, 2 runs (123 atoms): 186 to 491 s each on 8 vCPUs (Intel Xeon).", "r²SCAN+rVV10 points that relax a cluster, with the search for lower states, in the DFT code, 3 runs (123 atoms): 519 to 1,703 s each on 16 vCPUs (AMD EPYC, Intel Xeon).", "r²SCAN+rVV10 points that relax a cluster, with the search for lower states (first steps chosen on PET-MAD-S v1.6.0, corrected to them), in the DFT code (123 atoms): 985 s on 16 vCPUs (Intel Xeon).", "PBEsol points that relax a cluster, with the search for lower states, in the DFT code (123 atoms): 491 s on 16 vCPUs (AMD EPYC).", "rev-vdW-DF2 points that relax a cluster, with the search for lower states, in the DFT code (123 atoms): 362 s on 16 vCPUs (AMD EPYC).", "r²SCAN+rVV10 single points of a cluster lifted off its slab, with the search for lower states, in the DFT code, 2 runs (3 atoms): 200 to 469 s each on 8 vCPUs (AMD EPYC 9755, Intel Xeon).", "PBEsol points that relax a cluster, with the search for lower states (first steps chosen on PET-MAD-S v1.6.0, corrected to them), in the DFT code (123 atoms): 663 s on 16 vCPUs (Intel Xeon).", "rev-vdW-DF2 points that relax a cluster, with the search for lower states (first steps chosen on PET-MAD-S v1.6.0, corrected to them), in the DFT code (123 atoms): 723 s on 16 vCPUs (Intel Xeon Platinum 8488C)."]}